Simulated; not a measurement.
{"series": "Single impacts of O at 5 eV on bare TiN(100), along the normal", "what_changes": "the aim", "about": "These values are gathered from the members' own records, and the series may have further members that aren't given here. A pair of members is compared in the methods that have both. The methods disagree on it if two put it in opposite orders, each by more than any stated margin, and it's otherwise too close to tell if one is within that margin. Signs are counted likewise. A percentage is null where the mean size is within the margin. Agreement between methods doesn't show that they're right.", "quantities": [{"quantity": "the share of its energy that the projectile takes away, in %", "methods_and_checks": ["Each value is from one trajectory of a neutral atom into a slab at rest, by Born–Oppenheimer dynamics in VASP in the functional that is named. It hasn't been checked against measurements. The periodic cells are small, which can change what leaves and the damage. Such cells were tested against much larger ones with Ar, on a learned potential. Where either cell lost an atom off its top, both lost as many in about 70%. The counts of broken bonds differed by 28% of their mean. Bonds are judged by distance."], "members": [{"member": "a point 0.1 Å from the highest Ti atom", "note": "In r²SCAN: The O is reflected, and keeps 2.59 eV (51.9% of its energy). Nothing else leaves within 104 fs. No bond is left broken or new. Its own record lists a doubt.", "r²SCAN": 51.9}, {"member": "point 1 of an evenly scattered sequence", "note": "In r²SCAN: The O stays, and once relaxed lies 2.1 Å above the host's top, bonded to 1 Ti (1.64 Å). Nothing leaves within 323 fs. Once relaxed, the slab's remaining atoms are within 0.7 Å of their places, and no bond between them is broken or new. Its own record lists a doubt.", "r²SCAN": 0.0}]}, {"quantity": "the projectile's greatest depth beneath the host's highest atom, in Å", "methods_and_checks": ["Each value is from one trajectory of a neutral atom into a slab at rest, by Born–Oppenheimer dynamics in VASP in the functional that is named. It hasn't been checked against measurements."], "members": [{"member": "a point 0.1 Å from the highest Ti atom", "note": "Its own record lists a doubt.", "r²SCAN": -1.18}, {"member": "point 1 of an evenly scattered sequence", "note": "Its own record lists a doubt.", "r²SCAN": -0.79}]}, {"quantity": "the greatest kinetic energy of any of the slab's atoms, in eV", "methods_and_checks": ["Each value is from one trajectory of a neutral atom into a slab at rest, by Born–Oppenheimer dynamics in VASP in the functional that is named. It hasn't been checked against measurements."], "members": [{"member": "a point 0.1 Å from the highest Ti atom", "note": "Its own record lists a doubt.", "r²SCAN": 2.97}, {"member": "point 1 of an evenly scattered sequence", "note": "Its own record lists a doubt.", "r²SCAN": 1.95}]}, {"quantity": "the potential energy at the step with the greatest force on the projectile, in eV", "methods_and_checks": ["Single points in VASP on structures from one r²SCAN trajectory for each member, counted from the slab at rest and the projectile far away. All the methods share those structures, and what an impact leaves is partly chance, so their agreement doesn't make a jump between members a trend. No such energy has been checked against a measurement."], "members": [{"member": "a point 0.1 Å from the highest Ti atom", "note": "Its own record lists a doubt.", "r²SCAN": 4.37, "r²SCAN+rVV10": 4.3, "PBEsol": 4.03, "RPBE": 5.17}, {"member": "point 1 of an evenly scattered sequence", "note": "Its own record lists a doubt.", "r²SCAN": 1.73, "r²SCAN+rVV10": 1.63, "PBEsol": 1.1, "RPBE": 2.41}], "agreement": {"margin": 0.2, "all methods": {"on_each_member's_sign": {"agree": 2, "disagree": 0}, "on_each_pair's_order": {"agree": 1, "disagree": 0}}, "r²SCAN+rVV10 against r²SCAN": {"on_each_member's_sign": {"agree": 2, "disagree": 0}, "on_each_pair's_order": {"agree": 1, "disagree": 0}, "mean_difference": -0.085, "mean_absolute_difference_as_percent_of_the_mean_size": 2.8, "mean_absolute_difference_in_changes_between_members_as_percent_of_their_mean_size": 1.1}, "PBEsol against r²SCAN": {"on_each_member's_sign": {"agree": 2, "disagree": 0}, "on_each_pair's_order": {"agree": 1, "disagree": 0}, "mean_difference": -0.485, "mean_absolute_difference_as_percent_of_the_mean_size": 15.9, "mean_absolute_difference_in_changes_between_members_as_percent_of_their_mean_size": 11.0}, "RPBE against r²SCAN": {"on_each_member's_sign": {"agree": 2, "disagree": 0}, "on_each_pair's_order": {"agree": 1, "disagree": 0}, "mean_difference": 0.74, "mean_absolute_difference_as_percent_of_the_mean_size": 24.3, "mean_absolute_difference_in_changes_between_members_as_percent_of_their_mean_size": 4.5}}}]}